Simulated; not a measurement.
{"film": "amorphous In–Ga–Zn oxide (In:Ga:Zn = 3:1:2)", "defect": "two H in an oxygen vacancy", "series": "Pairs of H in oxygen vacancies in amorphous In–Ga–Zn oxide (In:Ga:Zn = 3:1:2), from site to site", "method": "Plane-wave PAW DFT in our DFT code, at the one k-point (¼, ¼, ¼) and at the film's own fixed lattice. r²SCAN found the structures, with the middle of a smooth cutoff at 330 eV in the searches and then at 540 eV. HSE06, DD-PBE0 and HISS are single points at those structures, at 510 eV. DD-PBE0 has 1/ε∞ = 0.26 of exact exchange, by the film's calculated ε∞, and HISS is a double range-separated hybrid. An even number of electrons was relaxed without spin, and then tested for a lower magnetic state in r²SCAN, but in the hybrids only at saddles with a narrow gap. \"HSE06, relaxed\" is no single point, but has each structure converged again in HSE06. At each charge DFT relaxed starting structures about the site, and for a full shell that stayed there a learned potential proposed more. The lowest form at the site was taken, which needn't be the lowest in the cell. Where hops were searched, it then settled, step by step, into any lower minimum that it reaches with its electrons kept, either over less than 0.2 eV or, if that minimum is no hop away, by a way no higher than its lowest hop. Values are for the settled form unless they say otherwise. At charge 0 only forms with both H on metals were searched, and others may lie lower. At +2, which was searched less widely, the pair is H₂, or one H on metal with a hydroxyl near it. A hop moves an O or H by over 1.5 Å to another site, or changes what an H is bonded to. It keeps any trapped electrons at every minimum and saddle on its way, and in r²SCAN has a barrier back of at least 0.15 eV. Its barrier is r²SCAN's highest saddle over the start, with no zero-point energy or correction for images. Where it has several, those within 0.1 eV of that one were tested too, and some lower ones, as where its prefactor is large. Its rate adds the waiting time over any of them that lengthens the wait by a quarter or more in some method. An untested one may still be the slowest. A rate is along that one way, and counts no time in any minimum but the start. A hop's end may fall further. A single hop may be undone, so these aren't the activation energies of diffusion. Climbing-image nudged elastic bands (NEBs) ran towards the likeliest neighbouring minima. A saddle was sought at each hump, and any that converged was relaxed down both sides, until saddles, or NEBs with no hump, joined the two ends, or a few rounds had run. The lowest hops found are given, with each sort of end in turn. Rates are from harmonic transition-state theory with quantum modes and no thermal expansion, times Skodje and Truhlar's tunnelling factor for a parabolic barrier. A prefactor is one saddle's rate divided by exp(−barrier/kT), so it includes the zero-point energy, which the barrier leaves out. Every method's rate has r²SCAN's prefactor, in which any other mode within 15 cm⁻¹ of zero counts as 15. The modes are the whole cell's, at the lower cutoff. Structures and charges are r²SCAN's. In, Ga and Zn count as bonded to O within 2.65, 2.35 and 2.5 Å, and to H within 2.45, 2.2 and 2.25. A bond to O is broken or made if it passes that by 0.15 Å on both sides. Coordinates are in Å from the O, the vacant site, the H or the middle of two H.", "film's_making": "The film is modelled by 7 cubic, periodic and stoichiometric cells of 168 atoms, with no surface and no hydrogen of their own. A learned potential cooled each from a melt, at 10 K/ps from 1,900 to 700 K, at no pressure. 1 more of this film's cells was dropped for beginning to crystallise. r²SCAN relaxed the cells to zero pressure, though a cube keeps a shear stress of about 1 GPa, and aged them: it put a vacancy (neutral, and +2) or a proton at each O, or a hydride beside each metal atom, relaxed, undid that and relaxed again, and kept any form that was over 0.04 eV lower with no O–O or metal–metal bond. A wider search can still find lower ones. A sputtered or ALD film isn't made so, and its structure may differ.", "known_errors": "At 34 sites r²SCAN's search was repeated with twice the effort and another seed. Of their 50 lowest barriers, 37 stayed within 0.05 eV. The rest moved by a median of 24%, and three several-fold, mostly as the defect began in another form. At the full cutoff and with opposite finite differences, 12 hops' r²SCAN prefactors moved by 0.08 of a decade (root mean square; 20%), but the harmonic approximation itself wasn't tested. Converged again in cells eight times as large, in r²SCAN at the lower cutoff, 61 barriers moved by 0.10 eV (root mean square; 12% of their mean), and most where the defect rearranges the film widely. Nine more had saddles whose filled level lay over r²SCAN's conduction edge or within 0.3 eV of it, and at least four of those ionised. Even with their electrons kept at the defect, the nine fell by 25% on average (17% in HSE06 at those structures), and two by over 75%. At the same structures, 31 r²SCAN barriers differed in VASP by 0.05 eV (root mean square; 6%). Against the RPA at the same structures, 36 barriers of defects with H were on average 12% lower in r²SCAN, and 7 to 8% in HSE06 and DD-PBE0, while HISS's scattered by 12%. For 24 of bare vacancies, the root mean square difference was 5% in HSE06 and DD-PBE0, 10% in r²SCAN and 14% in HISS.", "lab_check": "We found no measured barrier or rate that is known to be this defect's, so these values are unchecked. Models of films' anneals and transistors' drift that were built on like calculations have missed their tests against measurements.", "cell": {"atoms": "In36 Ga12 Zn24 O96", "side_Å": 13.01, "film's_density_g/cm³": 6.19}, "site": "cell 5, site 86 (In4), an O that was chosen at random, apart from its cell's others", "charges": [{"charge": "0", "start": {"vacant_O_site_in_the_perfect_film": {"its_metals_(and_how_many_O_each_has)": "In at 2.08 Å (5 O), In at 2.16 Å (5 O), In at 2.20 Å (6 O), In at 2.28 Å (6 O)", "Bader_charge_e": -1.29, "electron's_potential_energy_over_the_mean_at_O_eV": -0.43}, "hydrogen_is": "two H on metals", "hydrogen": [{"nearest_O_Å": 2.459, "its_metals": "In at 1.94 Å (4 O), In at 2.02 Å (4 O), In at 2.15 Å (5 O)", "other_H_Å": 2.331, "Bader_charge_e": -0.48}, {"nearest_O_Å": 2.632, "its_metals": "In at 1.82 Å (5 O), In at 1.97 Å (4 O)", "other_H_Å": 2.331, "Bader_charge_e": -0.44}]}, "search": "121 relaxations at neighbouring places, 34 NEBs and 34 saddles", "hops": [{"hop": "from two H on metals to one H on metal and a hydroxyl", "saddles_on_the_way": 1, "H_moves_Å": [1.68, 0.13], "film's_change": {"furthest_move": "Ga by 0.53 Å", "move_over_0.5_Å": "1 Ga"}, "saddle": {"its_unstable_mode_moves_most": "H", "hydrogen": [{"nearest_O_Å": 1.468, "its_metals": "In at 2.10 Å (4 O), In at 2.16 Å (4 O)", "other_H_Å": 2.952, "Bader_charge_e": -0.14}, {"nearest_O_Å": 2.68, "its_metals": "In at 1.82 Å (5 O), In at 1.96 Å (4 O)", "other_H_Å": 2.952, "Bader_charge_e": -0.45}], "atoms_within_3.5_Å_of_the_moving_H_xyz": "H 0.00 0.00 0.00; O 0.50 -1.36 -0.23; In -1.31 0.27 1.62; In -0.50 1.12 -1.78; Ga -1.32 -1.86 -1.01; O -2.17 -1.35 0.55; Zn 1.35 -1.88 1.45; O 2.46 1.41 -0.10; O -1.25 -0.74 -2.44; In 0.66 2.72 0.54; In 2.59 -0.64 -1.06; O 0.30 1.69 2.31; O 1.46 0.45 -2.45; H -2.23 1.65 -1.02; O 0.57 3.05 -1.51", "imaginary_wavenumber_cm⁻¹": 1268}, "end": {"hydrogen_is": "one H on metal and a hydroxyl", "hydrogen": [{"nearest_O_Å": 0.98, "next_O_Å": 2.63, "between_those_O_Å": 2.92, "nearest_O's_metals": "Zn at 1.98 Å (4 O), In at 2.39 Å (6 O)", "other_H_Å": 3.629, "Bader_charge_e": 0.47}, {"nearest_O_Å": 2.623, "its_metals": "In at 1.81 Å (5 O), In at 2.00 Å (4 O)", "other_H_Å": 3.629, "Bader_charge_e": -0.45}], "trapped_electrons": {"of_the_highest_filled_level": "In with 4 O has 12% (and gains 0.50 e), In with 4 O has 9% (and gains 0.47 e)", "closest_of_those_metals": "In–In at 3.42 Å, against 3.88 in the perfect film"}}, "end_over_the_start_eV": {"r²SCAN": 0.06, "HSE06": 0.0, "DD-PBE0": 0.02, "HISS": 0.21, "HSE06, relaxed": -0.01}, "barrier_eV": {"r²SCAN": 0.9, "HSE06": 0.97, "DD-PBE0": 1.0, "HISS": 1.25, "HSE06, relaxed": 0.97}, "barrier's_range_across_methods": {"eV": 0.35, "percent_of_their_mean": 34}, "zero-point_change_eV": -0.09, "rates": {"100 °C": {"prefactor_THz": 590.0, "log10_of_the_rate_per_second": {"HSE06": 1.7, "DD-PBE0": 1.3, "HISS": -2.2, "HSE06, relaxed": 1.6}, "range_in_decades": 3.8, "H's_rate_over_D's": 3.9}, "250 °C": {"prefactor_THz": 180.0, "log10_of_the_rate_per_second": {"HSE06": 4.9, "DD-PBE0": 4.6, "HISS": 2.2, "HSE06, relaxed": 4.9}, "range_in_decades": 2.7, "H's_rate_over_D's": 2.2}, "400 °C": {"prefactor_THz": 120.0, "log10_of_the_rate_per_second": {"HSE06": 6.8, "DD-PBE0": 6.6, "HISS": 4.7, "HSE06, relaxed": 6.8}, "range_in_decades": 2.1, "H's_rate_over_D's": 1.8}}, "notes": ["At the saddle, in r²SCAN, the highest filled level lies over the conduction edge or within 0.3 eV of it, so in a larger cell the band may take its electrons.", "At the end, in r²SCAN, the highest filled level lies over the conduction edge or within 0.3 eV of it, so in a larger cell the band may take its electrons."]}, {"hop": "H moves among the metals", "saddles_on_the_way": 5, "at_the_highest": "a rearrangement on the way", "H_moves_Å": [0.79, 2.61], "film's_change": {"furthest_move": "O by 1.26 Å", "move_over_0.5_Å": "9 O and 2 Ga", "bonds_broken": "3 In–O and 3 Ga–O", "bonds_made": "3 In–O, 2 Ga–O and 2 Zn–O"}, "saddle": {"its_unstable_mode_moves_most": "Ga", "hydrogen": [{"nearest_O_Å": 2.698, "its_metals": "In at 1.84 Å (4 O), In at 2.18 Å (4 O), In at 2.42 Å (5 O)", "other_H_Å": 2.847, "Bader_charge_e": -0.49}, {"nearest_O_Å": 2.392, "its_metals": "In at 1.85 Å (4 O), In at 2.06 Å (5 O)", "other_H_Å": 2.847, "Bader_charge_e": -0.44}], "moving_O's_metals": "In at 2.13 Å (4 O), In at 2.14 Å (4 O), In at 2.39 Å (5 O)", "atoms_within_3.5_Å_of_the_moving_O_xyz": "O 0.00 0.00 0.00; In 1.41 -1.60 -0.10; In -0.36 1.06 -1.83; In 1.24 1.47 1.42; Ga -2.39 -0.73 -0.01; H 1.83 -0.54 -1.95; O -2.35 0.05 -1.63; O 0.79 0.06 2.92; O -1.88 -2.47 0.16; O 2.17 2.28 -0.29; O -1.54 2.59 -1.03; O 3.19 -0.47 0.38; H 1.02 2.16 -2.38; O 1.60 -2.51 1.73; O 0.69 -3.11 -1.33; O -0.08 3.02 1.70", "imaginary_wavenumber_cm⁻¹": 147}, "end": {"hydrogen_is": "two H on metals", "hydrogen": [{"nearest_O_Å": 2.525, "its_metals": "In at 1.80 Å (4 O), In at 2.17 Å (4 O), In at 2.38 Å (5 O)", "other_H_Å": 2.859, "Bader_charge_e": -0.47}, {"nearest_O_Å": 2.459, "its_metals": "In at 1.92 Å (4 O), In at 1.93 Å (5 O)", "other_H_Å": 2.859, "Bader_charge_e": -0.46}]}, "end_over_the_start_eV": {"r²SCAN": 0.57, "HSE06": 0.34, "DD-PBE0": 0.32, "HISS": 0.1, "HSE06, relaxed": 0.36}, "barrier_eV": {"r²SCAN": 1.14, "HSE06": 0.92, "DD-PBE0": 0.9, "HISS": 0.72, "HSE06, relaxed": 0.94}, "barrier's_range_across_methods": {"eV": 0.42, "percent_of_their_mean": 46}, "zero-point_change_eV": 0.05, "rates": {"100 °C": {"prefactor_THz": 1.4, "log10_of_the_rate_per_second": {"r²SCAN": -3.3, "HSE06": -0.3, "DD-PBE0": -0.1, "HISS": 2.4, "HSE06, relaxed": -0.6}, "range_in_decades": 5.7, "H's_rate_over_D's": 1.1}, "250 °C": {"prefactor_THz": 1.9, "log10_of_the_rate_per_second": {"r²SCAN": 1.3, "HSE06": 3.4, "DD-PBE0": 3.6, "HISS": 5.3, "HSE06, relaxed": 3.2}, "range_in_decades": 4.1, "H's_rate_over_D's": 1.1}, "400 °C": {"prefactor_THz": 2.1, "log10_of_the_rate_per_second": {"r²SCAN": 3.8, "HSE06": 5.4, "DD-PBE0": 5.6, "HISS": 6.9, "HSE06, relaxed": 5.3}, "range_in_decades": 3.2, "H's_rate_over_D's": 1.0}}}, {"hop": "from two H on metals to H₂", "saddles_on_the_way": 3, "H_moves_Å": [2.92, 1.8], "film's_change": {"furthest_move": "Ga by 1.14 Å", "move_over_0.5_Å": "2 Ga and 5 O", "bonds_broken": "2 In–O and 3 Ga–O", "bonds_made": "2 In–O, 2 Ga–O and 1 Zn–O"}, "saddle": {"its_unstable_mode_moves_most": "H", "hydrogen": [{"nearest_O_Å": 2.781, "its_metals": "In at 1.87 Å (4 O), In at 2.36 Å (5 O)", "other_H_Å": 1.156, "Bader_charge_e": -0.2}, {"nearest_O_Å": 2.669, "its_metals": "In at 1.84 Å (5 O)", "other_H_Å": 1.156, "Bader_charge_e": -0.31}], "atoms_within_3.5_Å_of_the_moving_H_xyz": "H 0.00 0.00 0.00; H -1.15 -0.11 -0.10; In 1.26 -0.07 -1.38; In -1.72 1.48 0.63; In 0.16 -1.04 2.22; In 2.12 1.48 0.97; O -0.58 -2.53 0.99; O -1.13 0.56 2.49; O 0.50 -1.97 -2.00; O 0.31 2.65 1.40; O -1.76 2.11 -1.46; Ga 0.41 -3.04 -0.53; O 2.31 1.95 -1.10; O 1.90 0.16 2.64; O 0.49 0.55 -3.18; O 2.13 -2.72 0.23", "imaginary_wavenumber_cm⁻¹": 1089}, "end": {"hydrogen_is": "H₂", "hydrogen": [{"nearest_O_Å": 2.518, "other_H_Å": 0.75, "Bader_charge_e": -0.06}, {"nearest_O_Å": 2.207, "other_H_Å": 0.75, "Bader_charge_e": 0.01}], "trapped_electrons": {"of_the_highest_filled_level": "In with 4 O has 21% (and gains 0.76 e), In with 5 O has 7% (and gains 0.20 e), In with 4 O has 5% (and gains 0.17 e)", "closest_of_those_metals": "In–In at 2.90 Å, against 3.11 in the perfect film"}}, "end_over_the_start_eV": {"r²SCAN": -0.02, "HSE06": -0.16, "DD-PBE0": -0.16, "HISS": -0.19, "HSE06, relaxed": -0.15}, "barrier_eV": {"r²SCAN": 1.35, "HSE06": 1.21, "DD-PBE0": 1.21, "HISS": 1.12, "HSE06, relaxed": 1.22}, "barrier's_range_across_methods": {"eV": 0.24, "percent_of_their_mean": 19}, "zero-point_change_eV": 0.02, "rates": {"100 °C": {"prefactor_THz": 28.0, "log10_of_the_rate_per_second": {"HSE06": -2.8, "DD-PBE0": -2.9, "HISS": -1.6, "HSE06, relaxed": -3.0}, "range_in_decades": 1.4, "H's_rate_over_D's": 3.0}, "250 °C": {"prefactor_THz": 19.0, "log10_of_the_rate_per_second": {"HSE06": 1.7, "DD-PBE0": 1.6, "HISS": 2.5, "HSE06, relaxed": 1.5}, "range_in_decades": 1.0, "H's_rate_over_D's": 2.0}, "400 °C": {"prefactor_THz": 17.0, "log10_of_the_rate_per_second": {"HSE06": 4.2, "DD-PBE0": 4.2, "HISS": 4.9, "HSE06, relaxed": 4.1}, "range_in_decades": 0.8, "H's_rate_over_D's": 1.7}}, "notes": ["At the saddle, in r²SCAN, the highest filled level lies over the conduction edge or within 0.3 eV of it, so in a larger cell the band may take its electrons."]}]}], "note_on_the_runs": "A run of rough relaxations has up to four, with the time of all and the steps of the longest.", "run_times": ["rough r²SCAN relaxations of a search, in our DFT code, 32 runs (169 atoms): 318 to 698 s each on 8 vCPUs (AMD EPYC).", "rough r²SCAN bands, with their saddles and descents, in our DFT code, 34 runs (169 atoms): 124 to 1,898 s each on 8 vCPUs (AMD EPYC).", "r²SCAN saddle search and single point, in our DFT code, 3 runs (169 atoms): 297 to 339 s each on 8 vCPUs (AMD EPYC).", "single points in HSE06, DD-PBE0, HISS, with the search for lower states, in our DFT code, 6 runs (169 atoms): 39 to 109 s each on one H200.", "HSE06 saddle search and single point, in our DFT code, 3 runs (169 atoms): 33 to 39 s each on one H200.", "r²SCAN relaxation and single point, in our DFT code, 3 runs (169 atoms): 232 to 276 s each on 8 vCPUs (AMD EPYC).", "HSE06 relaxation and single point, in our DFT code, 3 runs (169 atoms): 22 to 29 s each on one H200.", "the whole cell's rough r²SCAN force constants, by finite differences, in our DFT code, 4 runs (169 atoms): 157 to 182 s each on one H200.", "the whole cell's rough r²SCAN force constants, by finite differences, in our DFT code (169 atoms): 207 s on one H100.", "single points in r²SCAN, HSE06, DD-PBE0, HISS, with the search for lower states, in our DFT code, 2 runs (169 atoms): 41 to 47 s each on one H100."]}